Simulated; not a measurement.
{"material": "amorphous Si₆₂Y₁₅Mg₁₄Al₉ oxynitride with 35% N", "family": "silicate, aluminate and oxynitride glasses", "design": {"Al": 9, "Mg": 14, "Sr": 0, "La": 0, "Y": 15, "Sc": 0, "Ta": 0, "Ti": 0, "nitrogen": 35}, "nominal_atomic_percent": {"Si": 24.99, "Y": 6.05, "Mg": 5.64, "Al": 3.63, "O": 38.8, "N": 20.89}, "method": "One small cell of this glass, which a learned potential quenched from the melt. r²SCAN in the DFT code relaxed the atoms without spin, in a cell whose volume the potential had set, and HSE06 was run on the result. A gap lies between a cell's highest filled and lowest empty levels at Γ, so tail and defect states count. The formation energy is from the elements' crystals and O₂ and N₂ molecules, with no correction. The quench is many orders of magnitude faster than any real melt's, and the glass has no hydrogen or pores, so a deposited film may be denser or lighter. This composition may crystallise, unmix or lose nitrogen when it is really melted.", "check_against_measurements": "None of these values has been checked against measurements.", "atoms_in_the_cell": {"Al": 3, "Mg": 4, "N": 16, "O": 30, "Si": 19, "Y": 5}, "shows_crystalline_order": false, "formation_energy_ev_per_atom": -2.354, "r2scan_gap_ev": 3.281, "hse06_gap_ev": 4.161, "relaxation": {"converged": true, "steps": 7, "energy_change_ev": -0.13, "largest_force_left_ev_per_angstrom": 0.031}, "structure_from_the_learned_potential": {"cubic_cell_side_angstrom": 9.879, "positions_angstrom": {"Al": [[4.817, 3.47, 8.274], [1.619, 3.223, 8.343], [8.376, 5.891, 3.989]], "Mg": [[5.353, 5.7, 5.224], [4.981, 6.458, 9.862], [2.037, 5.479, 0.424], [1.47, 2.148, 1.853]], "N": [[6.817, 1.937, 3.254], [9.436, 6.985, 2.843], [8.681, 9.144, 5.29], [3.826, 1.13, 5.283], [4.008, 5.396, 1.495], [2.476, 1.612, 7.951], [6.657, 0.89, 0.608], [0.884, 0.945, 5.799], [4.123, 0.152, 9.753], [7.326, 8.985, 2.845], [1.323, 6.225, 7.398], [9.846, 5.682, 5.062], [7.994, 4.272, 0.012], [0.337, 3.549, 7.017], [1.067, 3.633, 0.166], [3.112, 8.182, 2.063]], "O": [[1.367, 8.245, 4.607], [0.702, 7.101, 9.867], [9.01, 2.822, 4.63], [4.945, 3.621, 4.634], [9.249, 2.816, 2.007], [3.209, 4.193, 7.892], [1.648, 0.617, 0.558], [4.598, 6.835, 3.805], [0.583, 0.381, 3.173], [5.476, 1.798, 7.914], [7.543, 9.678, 8.186], [4.895, 0.179, 2.502], [7.525, 4.508, 3.258], [6.117, 4.484, 7.733], [4.797, 2.87, 0.1], [5.567, 8.014, 0.949], [9.033, 1.759, 9.454], [7.101, 6.884, 4.718], [6.818, 6.484, 9.224], [6.004, 9.28, 5.227], [2.149, 8.793, 8.41], [3.992, 6.359, 6.382], [8.504, 5.584, 7.405], [8.838, 9.15, 0.497], [2.124, 6.047, 3.33], [9.693, 8.557, 7.635], [2.406, 3.082, 5.501], [8.387, 1.408, 6.662], [3.323, 6.453, 8.976], [3.214, 2.655, 2.866]], "Si": [[7.436, 5.124, 8.565], [4.361, 9.027, 1.264], [3.582, 2.687, 4.449], [9.26, 3.253, 0.327], [2.539, 0.349, 9.097], [0.369, 9.632, 4.648], [0.973, 7.646, 8.343], [8.165, 2.969, 3.247], [5.309, 1.332, 9.521], [0.059, 5.227, 6.687], [7.277, 8.534, 4.457], [9.647, 2.302, 6.036], [0.796, 6.709, 4.008], [3.022, 5.866, 7.521], [8.645, 9.595, 6.961], [2.436, 1.555, 6.249], [3.534, 6.553, 2.6], [6.563, 0.51, 2.348], [8.071, 0.467, 9.624]], "Y": [[0.856, 8.691, 1.622], [7.763, 7.384, 1.18], [6.143, 1.57, 5.698], [5.191, 3.67, 2.176], [3.937, 8.884, 4.365]]}}, "structure_relaxed_by_dft": {"cubic_cell_side_angstrom": 9.879, "positions_angstrom": {"Al": [[4.789, 3.463, 8.31], [1.608, 3.21, 8.37], [8.397, 5.888, 3.981]], "Mg": [[5.338, 5.741, 5.213], [5.013, 6.489, 9.812], [2.043, 5.499, 0.43], [1.473, 2.168, 1.832]], "N": [[6.819, 1.923, 3.266], [9.442, 6.977, 2.841], [8.683, 9.131, 5.288], [3.82, 1.152, 5.277], [4.063, 5.411, 1.499], [2.476, 1.61, 7.948], [6.666, 0.876, 0.602], [0.877, 0.934, 5.797], [4.137, 0.111, 9.72], [7.335, 8.98, 2.829], [1.302, 6.188, 7.441], [9.86, 5.671, 5.071], [7.996, 4.311, 0.051], [0.325, 3.525, 7.039], [1.067, 3.635, 0.188], [3.131, 8.19, 2.046]], "O": [[1.381, 8.24, 4.589], [0.714, 7.119, 0.004], [8.991, 2.83, 4.652], [4.932, 3.644, 4.636], [9.243, 2.825, 2.019], [3.184, 4.182, 7.92], [1.671, 0.619, 0.554], [4.577, 6.877, 3.815], [0.574, 0.394, 3.184], [5.478, 1.808, 7.905], [7.55, 9.674, 8.189], [4.903, 0.193, 2.477], [7.511, 4.497, 3.285], [6.067, 4.516, 7.827], [4.779, 2.815, 0.112], [5.592, 7.995, 0.968], [9.028, 1.782, 9.458], [7.103, 6.875, 4.695], [6.853, 6.542, 9.199], [6.005, 9.264, 5.191], [2.14, 8.798, 8.382], [3.935, 6.298, 6.358], [8.472, 5.533, 7.385], [8.869, 9.174, 0.499], [2.123, 6.053, 3.278], [9.682, 8.53, 7.641], [2.39, 3.103, 5.506], [8.387, 1.397, 6.677], [3.33, 6.46, 8.985], [3.202, 2.689, 2.892]], "Si": [[7.428, 5.146, 8.599], [4.393, 9.012, 1.25], [3.574, 2.721, 4.467], [9.254, 3.277, 0.343], [2.541, 0.336, 9.085], [0.363, 9.619, 4.644], [0.974, 7.639, 8.358], [8.161, 2.966, 3.255], [5.32, 1.298, 9.499], [0.049, 5.212, 6.7], [7.299, 8.518, 4.43], [9.639, 2.287, 6.043], [0.802, 6.693, 4.0], [2.999, 5.852, 7.54], [8.657, 9.583, 6.969], [2.428, 1.567, 6.246], [3.552, 6.563, 2.591], [6.581, 0.507, 2.34], [8.089, 0.474, 9.618]], "Y": [[0.868, 8.711, 1.636], [7.79, 7.391, 1.162], [6.134, 1.52, 5.664], [5.184, 3.668, 2.161], [3.907, 8.912, 4.29]]}}, "run_times": ["a learned potential's quench at 7 K/ps in LAMMPS, 4 melts to a run, 4 runs (397 to 402 atoms): 3,800 to 3,827 s each on 4 vCPUs (AMD EPYC).", "a learned potential's quench of 6 small cells in LAMMPS (77 atoms): 382 s on 4 vCPUs (AMD EPYC).", "r²SCAN relaxation, 6 runs (77 to 82 atoms): 23 to 60 s each on 16 vCPUs (Intel Xeon).", "r²SCAN single point, 6 runs (77 to 82 atoms): 8 to 14 s each on 16 vCPUs (Intel Xeon).", "HSE06 single point, 6 runs (77 to 82 atoms): 20 to 37 s each on 16 vCPUs (Intel Xeon)."]}